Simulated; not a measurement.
{"formula": "YBi3V4O16", "space_group": "C222", "property": "Raman spectrum", "method": {"name": "harmonic modes at Γ, from force constants, Born charges and Raman tensors by perturbation theory in r²SCAN, with Placzek's formula for a powder's areas at 532 nm and 300 K, off resonance", "program": "The DFT code, with our own scripts for the modes, their symmetries and their areas", "known_error": "In our tests on 40 insulators, half of 110 measured Raman lines were met within 1.4%, and nine in ten within 7%; the line of largest area was the one that is measured strongest in 8 of 10 crystals (whose spectra we took from memory), and no efficiency was set against a measured one."}, "notes": ["Strongest means of largest area. Widths aren't calculated, and a narrow line may stand taller.", "Only a few kinds of bond are examined in naming a mode's motion, so it may also stretch others.", "The vibrations are calculated without spin–orbit coupling, which can shift them with such heavy atoms.", "Stability away from Γ wasn't calculated.", "The remaining notes are on the crystal's structure and ground state.", "With spin–orbit coupling a gap in r²SCAN is usually too narrow, so it needn't be nearer the real one than the gap without."], "caution": "Some of these results are doubtful; see the notes after them.", "structure": {"cell": {"a": 6.401, "b": 10.256, "c": 10.285}, "sites": [["Y", "2a", 0, 0, 0], ["Bi", "2c", 0.5, 0, 0.5], ["Bi", "4k", 0.25, 0.25, 0.2472], ["V", "2b", 0, 0.5, 0], ["V", "2d", 0, 0, 0.5], ["V", "4k", 0.25, 0.25, 0.7556], ["O", "8l", 0.0811, 0.1574, 0.8463], ["O", "8l", 0.0814, 0.3408, 0.6635], ["O", "8l", 0.17, 0.0911, 0.4093], ["O", "8l", 0.174, 0.4106, 0.0893]], "relaxed_in": "r²SCAN", "starting_structure": "a guess, made by putting other elements into another crystal's structure, and relaxing or resizing it with learned potentials"}, "values": {"lines_allowed_by_symmetry": 69, "strongest_line_cm-1": 886, "strongest_line_percent_of_area": 31, "strongest_line_efficiency_1e-9_per_cm_per_sr": 800, "total_efficiency_1e-9_per_cm_per_sr": 2600, "lines": [{"frequency_cm-1": 53, "symmetry": "B3", "area_percent_of_strongest": 5, "kinetic_energy_and_motion": "Bi 91%"}, {"frequency_cm-1": 56, "symmetry": "B2", "area_percent_of_strongest": "<1", "kinetic_energy_and_motion": "Bi 90%"}, {"frequency_cm-1": 63, "symmetry": "B2", "area_percent_of_strongest": 2, "kinetic_energy_and_motion": "Bi 75%"}, {"frequency_cm-1": 65, "symmetry": "B3", "area_percent_of_strongest": 16, "kinetic_energy_and_motion": "Bi 85%"}, {"frequency_cm-1": 78, "symmetry": "B3", "area_percent_of_strongest": "<1", "kinetic_energy_and_motion": "O 100%; turns VO₄ groups"}, {"frequency_cm-1": 82, "symmetry": "B1", "area_percent_of_strongest": "<1", "kinetic_energy_and_motion": "Bi 88%"}, {"frequency_cm-1": 85, "symmetry": "B2", "area_percent_of_strongest": 3, "kinetic_energy_and_motion": "Bi 60%, O 18%"}, {"frequency_cm-1": 90, "symmetry": "B3", "area_percent_of_strongest": 11, "kinetic_energy_and_motion": "Bi 38%, Y 31%, O 19%"}, {"frequency_cm-1": 100, "symmetry": "B1", "area_percent_of_strongest": 3, "kinetic_energy_and_motion": "Bi 49%, O 28%, V 19%"}, {"frequency_cm-1": 104, "symmetry": "A", "area_percent_of_strongest": "<1", "kinetic_energy_and_motion": "Bi 89%"}, {"frequency_cm-1": 127, "symmetry": "B2", "area_percent_of_strongest": "<1", "kinetic_energy_and_motion": "O 61%, V 32%; shifts VO₄ groups"}, {"frequency_cm-1": 129, "symmetry": "B3", "area_percent_of_strongest": "<1", "kinetic_energy_and_motion": "O 86%; turns VO₄ groups"}, {"frequency_cm-1": 130, "symmetry": "B1", "area_percent_of_strongest": "<1", "kinetic_energy_and_motion": "O 66%, V 31%; shifts VO₄ groups"}, {"frequency_cm-1": 137, "symmetry": "B3", "area_percent_of_strongest": "<1", "kinetic_energy_and_motion": "O 58%, V 21%, Bi 17%; shifts VO₄ groups"}, {"frequency_cm-1": 137, "symmetry": "B2", "area_percent_of_strongest": "<1", "kinetic_energy_and_motion": "O 84%; turns VO₄ groups"}, {"frequency_cm-1": 146, "symmetry": "B2", "area_percent_of_strongest": "<1", "kinetic_energy_and_motion": "O 66%, V 25%; shifts VO₄ groups"}, {"frequency_cm-1": 152, "symmetry": "B3", "area_percent_of_strongest": "<1", "kinetic_energy_and_motion": "O 76%, V 22%; shifts VO₄ groups"}, {"frequency_cm-1": 156, "symmetry": "B2", "area_percent_of_strongest": "<1", "kinetic_energy_and_motion": "O 72%, V 26%; shifts VO₄ groups"}, {"frequency_cm-1": 158, "symmetry": "B1", "area_percent_of_strongest": "<1", "kinetic_energy_and_motion": "O 57%, V 23%, Y 18%"}, {"frequency_cm-1": 166, "symmetry": "B3", "area_percent_of_strongest": "<1", "kinetic_energy_and_motion": "O 93%; turns VO₄ groups"}, {"frequency_cm-1": 171, "symmetry": "A", "area_percent_of_strongest": "<1", "kinetic_energy_and_motion": "O 59%, V 31%; shifts VO₄ groups"}, {"frequency_cm-1": 176, "symmetry": "B2", "area_percent_of_strongest": "<1", "kinetic_energy_and_motion": "Y 49%, O 40%"}, {"frequency_cm-1": 184, "symmetry": "B1", "area_percent_of_strongest": 1, "kinetic_energy_and_motion": "O 41%, Y 40%"}, {"frequency_cm-1": 192, "symmetry": "B3", "area_percent_of_strongest": "<1", "kinetic_energy_and_motion": "O 49%, Y 28%, V 23%; shifts VO₄ groups"}, {"frequency_cm-1": 197, "symmetry": "B2", "area_percent_of_strongest": "<1", "kinetic_energy_and_motion": "O 89%; turns VO₄ groups"}, {"frequency_cm-1": 201, "symmetry": "B1", "area_percent_of_strongest": 1, "kinetic_energy_and_motion": "O 87%; turns VO₄ groups"}, {"frequency_cm-1": 209, "symmetry": "B3", "area_percent_of_strongest": "<1", "kinetic_energy_and_motion": "O 81%; turns VO₄ groups"}, {"frequency_cm-1": 214, "symmetry": "B2", "area_percent_of_strongest": 7, "kinetic_energy_and_motion": "O 71%, V 18%"}, {"frequency_cm-1": 221, "symmetry": "B1", "area_percent_of_strongest": 5, "kinetic_energy_and_motion": "O 67%, V 20%; stretches Bi–O"}, {"frequency_cm-1": 231, "symmetry": "B3", "area_percent_of_strongest": 1, "kinetic_energy_and_motion": "O 58%, V 26%, Y 16%; shifts VO₄ groups"}, {"frequency_cm-1": 232, "symmetry": "B2", "area_percent_of_strongest": 1, "kinetic_energy_and_motion": "O 81%; turns VO₄ groups"}, {"frequency_cm-1": 233, "symmetry": "A", "area_percent_of_strongest": "<1", "kinetic_energy_and_motion": "O 77%, V 23%; turns VO₄ groups"}, {"frequency_cm-1": 239, "symmetry": "B1", "area_percent_of_strongest": "<1", "kinetic_energy_and_motion": "O 71%, V 26%; stretches Bi–O"}, {"frequency_cm-1": 258, "symmetry": "A", "area_percent_of_strongest": 16, "kinetic_energy_and_motion": "O 100%; bends VO₄ groups"}, {"frequency_cm-1": 286, "symmetry": "B1", "area_percent_of_strongest": "<1", "kinetic_energy_and_motion": "O 87%; bends VO₄ groups"}, {"frequency_cm-1": 287, "symmetry": "A", "area_percent_of_strongest": "<1", "kinetic_energy_and_motion": "O 99%; bends VO₄ groups"}, {"frequency_cm-1": 288, "symmetry": "B2", "area_percent_of_strongest": "<1", "kinetic_energy_and_motion": "O 84%, V 15%; bends VO₄ groups"}, {"frequency_cm-1": 295, "symmetry": "B1", "area_percent_of_strongest": "<1", "kinetic_energy_and_motion": "O 96%; bends VO₄ groups"}, {"frequency_cm-1": 319, "symmetry": "B1", "area_percent_of_strongest": "<1", "kinetic_energy_and_motion": "O 90%; bends VO₄ groups"}, {"frequency_cm-1": 320, "symmetry": "B2", "area_percent_of_strongest": "<1", "kinetic_energy_and_motion": "O 74%, V 25%; bends VO₄ groups"}, {"frequency_cm-1": 320, "symmetry": "B3", "area_percent_of_strongest": "<1", "kinetic_energy_and_motion": "O 75%, V 25%; bends VO₄ groups"}, {"frequency_cm-1": 324, "symmetry": "A", "area_percent_of_strongest": 2, "kinetic_energy_and_motion": "O 92%; bends VO₄ groups"}, {"frequency_cm-1": 332, "symmetry": "A", "area_percent_of_strongest": "<1", "kinetic_energy_and_motion": "O 99%; bends VO₄ groups"}, {"frequency_cm-1": 363, "symmetry": "B2", "area_percent_of_strongest": "<1", "kinetic_energy_and_motion": "O 91%; bends VO₄ groups"}, {"frequency_cm-1": 364, "symmetry": "B1", "area_percent_of_strongest": "<1", "kinetic_energy_and_motion": "O 90%; bends VO₄ groups"}, {"frequency_cm-1": 365, "symmetry": "A", "area_percent_of_strongest": 86, "kinetic_energy_and_motion": "O 100%; bends VO₄ groups"}, {"frequency_cm-1": 401, "symmetry": "B1", "area_percent_of_strongest": "<1", "kinetic_energy_and_motion": "O 92%; bends VO₄ groups"}, {"frequency_cm-1": 402, "symmetry": "A", "area_percent_of_strongest": 1, "kinetic_energy_and_motion": "O 93%; bends VO₄ groups"}, {"frequency_cm-1": 411, "symmetry": "B3", "area_percent_of_strongest": "<1", "kinetic_energy_and_motion": "O 71%, V 28%; bends VO₄ groups"}, {"frequency_cm-1": 421, "symmetry": "B2", "area_percent_of_strongest": "<1", "kinetic_energy_and_motion": "O 75%, V 23%; bends VO₄ groups"}, {"frequency_cm-1": 426, "symmetry": "B3", "area_percent_of_strongest": 2, "kinetic_energy_and_motion": "O 73%, V 26%; bends VO₄ groups"}, {"frequency_cm-1": 429, "symmetry": "A", "area_percent_of_strongest": "<1", "kinetic_energy_and_motion": "O 99%; bends VO₄ groups"}, {"frequency_cm-1": 458, "symmetry": "B3", "area_percent_of_strongest": "<1", "kinetic_energy_and_motion": "O 76%, V 23%; bends VO₄ groups"}, {"frequency_cm-1": 750, "symmetry": "B2", "area_percent_of_strongest": "<1", "kinetic_energy_and_motion": "O 61%, V 39%; stretches V–O antisymmetrically"}, {"frequency_cm-1": 753, "symmetry": "B1", "area_percent_of_strongest": "<1", "kinetic_energy_and_motion": "O 63%, V 36%; stretches V–O antisymmetrically"}, {"frequency_cm-1": 758, "symmetry": "B2", "area_percent_of_strongest": "<1", "kinetic_energy_and_motion": "O 60%, V 39%; stretches V–O antisymmetrically"}, {"frequency_cm-1": 760, "symmetry": "B3", "area_percent_of_strongest": "<1", "kinetic_energy_and_motion": "O 56%, V 43%; stretches V–O antisymmetrically"}, {"frequency_cm-1": 780, "symmetry": "B1", "area_percent_of_strongest": 1, "kinetic_energy_and_motion": "O 65%, V 34%; stretches V–O antisymmetrically"}, {"frequency_cm-1": 780, "symmetry": "B3", "area_percent_of_strongest": "<1", "kinetic_energy_and_motion": "O 61%, V 39%; stretches V–O antisymmetrically"}, {"frequency_cm-1": 784, "symmetry": "B2", "area_percent_of_strongest": "<1", "kinetic_energy_and_motion": "O 66%, V 34%; stretches V–O antisymmetrically"}, {"frequency_cm-1": 791, "symmetry": "B3", "area_percent_of_strongest": 1, "kinetic_energy_and_motion": "O 67%, V 33%; stretches V–O antisymmetrically"}, {"frequency_cm-1": 805, "symmetry": "B3", "area_percent_of_strongest": 33, "kinetic_energy_and_motion": "O 66%, V 33%; stretches V–O antisymmetrically"}, {"frequency_cm-1": 809, "symmetry": "B2", "area_percent_of_strongest": 1, "kinetic_energy_and_motion": "O 69%, V 31%; stretches V–O antisymmetrically"}, {"frequency_cm-1": 853, "symmetry": "A", "area_percent_of_strongest": 7, "kinetic_energy_and_motion": "O 89%; stretches V–O"}, {"frequency_cm-1": 861, "symmetry": "B1", "area_percent_of_strongest": "<1", "kinetic_energy_and_motion": "O 92%; stretches V–O"}, {"frequency_cm-1": 868, "symmetry": "A", "area_percent_of_strongest": "<1", "kinetic_energy_and_motion": "O 98%; stretches V–O symmetrically"}, {"frequency_cm-1": 881, "symmetry": "A", "area_percent_of_strongest": 7, "kinetic_energy_and_motion": "O 88%; stretches V–O"}, {"frequency_cm-1": 882, "symmetry": "B1", "area_percent_of_strongest": "<1", "kinetic_energy_and_motion": "O 80%, V 19%; stretches V–O"}, {"frequency_cm-1": 886, "symmetry": "A", "area_percent_of_strongest": 100, "kinetic_energy_and_motion": "O 98%; stretches V–O symmetrically"}], "optical_modes_by_where_symmetry_allows_them": {"Raman": "14A", "Raman and infrared": "17B1 + 19B2 + 19B3"}, "mean_electronic_permittivity": 4.99}, "ground_state": {"method": "r²SCAN", "program": "dft", "energy_above_hull_meV_per_atom": 3, "magnetic_order": "none"}, "notes_on_the_results": {"notes": ["The line at 365 cm⁻¹ is 86% as strong as the strongest, so a small error could make them change places.", "In the vibration at 886 cm⁻¹, with the largest move of an atom taken as 0.1 Å, the first-order changes of length include +0.04 to +0.11 Å for V–O (1.71 Å long), −0.09 to −0.01 Å for Y–O (2.32 to 2.46 Å long, and changing most at 2.32) and −0.07 to 0.00 Å for Bi–O (2.36 to 2.51 Å long, and changing most at 2.39).", "For the three strongest lines, the sites with at least 15% of the kinetic energy are: O1 (44%), O3 (22%) and O4 (21%) in the A line at 886 cm⁻¹; O2 (31%), O1 (28%), O4 (21%) and O3 (21%) in the A line at 365 cm⁻¹; O4 (33%), V1 (17%) and O3 (17%) in the B3 line at 805 cm⁻¹. An element's sites are numbered in the structure's order.", "Polar modes are given at their transverse frequencies, with only the Raman area that is scattered within about 15 cm⁻¹ of those. Their longitudinal and oblique waves scatter at other frequencies, up to 938 cm⁻¹, and are left out of the lines, the total and the shares.", "The remaining notes are on the crystal's structure and ground state.", "Without spin–orbit coupling, a wide gap in r²SCAN of an oxide of Bi is typically within about 10% of the measured edge of absorption."]}, "run_times": {"this_property": ["r²SCAN DFPT Γ-point phonons, permittivity and Born charges with their ground state (24 atoms, 32 k-points, further k-points of its own for the field's response): 92 s on 16 vCPUs (Intel Xeon).", "r²SCAN DFPT Raman tensors and χ⁽²⁾ with their ground state (24 atoms, 18 k-points, 48-point k-mesh for the density and further k-points of its own for the field's response): 5.8 min on 16 vCPUs (Intel Xeon).", "Together these used 2.0 vCPU-hours."]}}